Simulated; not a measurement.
{"material": "Fm-3m ZrN(100) on I-42d CuAlS₂(101)", "family": "metals on semiconductors and insulators", "design": {"substrate": "CuAlS2", "film": "ZrN", "fit": 1}, "method": "One abrupt interface between two stoichiometric slabs in vacuum, at 0 K, with the film strained to the substrate. Indices are on the axes of each space group's standard setting. Each crystal was relaxed beforehand in r²SCAN+rVV10 in VASP. The learned potential PET-MAD ranked its faces and endings, and with D3 chose the arrangement, and but for magnetic metals and some other magnets set the film's thinning and inner displacements and each slab's far face, which DFT holds as they are. r²SCAN+rVV10 in our DFT code (PAW, 480 eV, dipole correction) relaxed up to 6 Å on each side of the interface, and the same atoms of each slab alone, for up to three pairs of endings. The values are those of the pair with the highest work of separation less the cost of its two cuts, which is the potential's less what the bare slabs gain in DFT. Band edges are those of the unstrained bulk crystals in HSE06, plus any spin–orbit shift from r²SCAN in VASP, lined up by the atoms' potentials in each slab's middle, and followed to the interface along any field there.", "check_against_measurements": {"summary": "The barriers were compared with published measurements on 249 pairs, whatever face was measured and with a pair's two barriers related by its measured gap, and were 0.45 eV off for electrons and 0.53 for holes (root mean square), with the largest misses on wide gaps. Their differences between two substrates under one metal beat predicting none, though for electrons only narrowly without the gaps of over 5 eV, but those between two metals on one substrate didn't: they were 0.44 eV off against 0.38, though 70% of those measured at 0.2 eV or more had the right sign. The works were compared with those of 62 pairs, mostly from liquid drops on ceramics or glass and then raised by 28% (the median by which the solid metals' calculated surface energies exceed their liquids' measured surface tensions), and were 0.76 J/m² too high on average, most of all on nitrides, SiC and diamond, and their differences were worse than predicting none (1.04 against 0.54 J/m²). The dipole is unchecked. Where two metals' barriers were calculated to differ by 0.65 eV or more, the measured difference was typically a third of that, so a ranking of metals is the calculation's, and may not hold in real contacts. The 25 electron barriers that were calculated at 0.6 eV or less, with 1.5 eV or more for holes, were 0.5 eV too low on average. About a fifth of the library was added after this comparison: most of its magnets, ordered alloys and semimetals, every crystal of over 24 atoms, and those with Pr, Nd or a noble gas. Eleven electron barriers with those metals, seven of them Cr's, were then 0.77 eV off, or 0.43 without Cr on BN, which was 2.2 eV too low. Three more were stopped unfinished.", "properties": {"electron barrier": {"bar": "missed, with an error in a change of substrate of 0.63 eV, against a bar of 0.40 and 1.31 for predicting no change", "least_change_taken_as_resolved": "0.65 eV"}, "hole barrier": {"bar": "missed, with an error in a change of substrate of 0.80 eV, against a bar of 0.40 and 1.71 for predicting no change", "least_change_taken_as_resolved": "0.8 eV"}}, "failed": {"a barrier's change between two metals on one substrate": "an error of 0.44 eV, against a bar of 0.40 and 0.38 for predicting no change", "work of separation": "an error in a change of 1.04 J/m², against a bar of 0.45 and 0.54 for predicting no change"}}, "known_limit": "Against measurements of liquid metals on crystals with a gap, this method's works of separation did worse than predicting no change. They are those of ideal, clean faces, and can be many times the measured ones, above all on diamond, SiC and nitrides. Our DFT code often warns that a k-mesh, which is shifted off Γ, lacks the crystal's symmetry. For 107 bulk crystals with that warning, the HSE06 gaps were within 0.1 eV of VASP's. Its effect on the slabs is untested.", "warnings": ["Nothing tests how far the two crystals would react in time, or whether this interface could be grown. Other faces, endings or oxygen contents can give very different values."], "substrate": {"formula": "CuAlS2", "space_group": "I-42d", "lattice_lengths_A": [5.277, 5.277, 10.446], "face": "(101)", "cells_in_the_ending": 1, "outer_planes_before_relaxing": "S, Al at 0.6 Å, S at 1.1 Å, Al at 1.7 Å", "on_the_relaxed_bare_face": "each element's outermost atom lies at a depth of 0.0 Å for S, 1.2 Å for Al and 2.8 Å for Cu", "hse06_gap_eV": 3.14, "r2scan_rvv10_gap_without_spin_orbit_coupling_eV": 2.24, "spin_orbit_coupling_included": true, "bare_ionisation_energy_eV": 6.51, "bare_electron_affinity_eV": 3.37}, "film": {"formula": "ZrN", "space_group": "Fm-3m", "lattice_lengths_A": [4.58, 4.58, 4.58], "face": "(100)", "cells_in_the_ending": 1, "outer_planes_before_relaxing": "ZrN, ZrN at 2.3 Å", "on_the_relaxed_bare_face": "each element's outermost atom lies at a depth of 0.0 Å for N and 0.2 Å for Zr", "note": "The lattice lengths are the unstrained crystal's, and the bare levels the strained film's.", "bare_work_function_eV": 2.14}, "fit": "9 cells of ZrN(100) on 3 of CuAlS₂(101), with [011] along [1-3-1], in 92.6 Å² and 204 atoms; the film is strained by +2.1% and −3.9% in the plane and +0.5% along its normal", "values": {"electron_barrier_eV": 2.02, "hole_barrier_eV": 1.12, "work_of_separation_J_per_m2": 1.24, "shortest_distance_across_A": 2.52, "interface_dipole_eV": -3.25}, "standard_errors": {}, "definitions": {"electron_barrier_eV": "The substrate's conduction edge less the Fermi level.", "hole_barrier_eV": "The Fermi level less the substrate's valence edge.", "work_of_separation_J_per_m2": "The energy to part the interface into two relaxed slabs, with the film still strained.", "shortest_distance_across_A": "The shortest distance between an atom of the substrate and one of the film.", "interface_dipole_eV": "How far joining raises the film's levels against the substrate's, from where a common vacuum level puts them."}, "search": ["the learned potential PET-MAD, with D3's dispersion, relaxed 32 placings of 2 pairs of endings, and has a work of separation of 1.07 J/m² for this one", "CuAlS₂ ends, before relaxing and in one cell of its face, in S, Al at 0.6 Å, S at 1.1 Å, Al at 1.7 Å", "ZrN ends, before relaxing and in one cell of its face, in ZrN, ZrN at 2.3 Å"], "other_endings": ["in the same DFT with CuAlS₂ ending in Cu, S at 0.6 Å, Cu at 1.2 Å, S at 1.8 Å, which ranks 0.11 J/m² behind: electron barrier 0.96 eV, hole barrier 2.18 eV, dipole −1.93 eV and work of separation 1.14 J/m², with a bare ionisation energy of 6.24 eV for CuAlS₂ and N–Cu nearest across (its joined cell's furthest atom, of Cu, moved 1.20 Å; less sure, for a rearranged joined cell)"], "bonding": "shortest distance across 2.52 Å (Zr–S, the film's atom first); contacts within 1.17 times their covalent radii and 0.7 Å of both atoms' shortest: Zr–S 7.6 per nm² at 2.52–3.17 Å, Zr–Al 4.3 per nm² at 2.88–3.17 Å", "structure": {"cell_A": [[7.916, 5.852, 0.0], [-7.916, 5.852, 0.0], [0.0, 0.0, 44.8]], "symbols": "Cu S Cu S Al S Al S Cu S Cu S Al S Al S Cu S Cu S Al S Al S Cu S Cu S Al S Al S Cu S Cu S Al S Al S Cu S Cu S Al S Al S Cu S Cu S Al S Al S Cu S Cu S Al S Al S Cu S Cu S Al S Al S Cu S Cu S Al S Al S Cu S Cu S Al S Al S Cu S Cu S Al S Al S Zr N Zr N Zr N Zr N Zr N Zr N Zr N Zr N Zr N Zr N Zr N Zr N Zr N Zr N Zr N Zr N Zr N Zr N Zr N Zr N Zr N Zr N Zr N Zr N Zr N Zr N Zr N Zr N Zr N Zr N Zr N Zr N Zr N Zr N Zr N Zr N Zr N Zr N Zr N Zr N Zr N Zr N Zr N Zr N Zr N Zr N Zr N Zr N Zr N Zr N Zr N Zr N Zr N Zr N", "substrate_atoms": 96, "positions_from_the_learned_potential_A": [[2.54, 8.54, 7.16], [0.99, 9.83, 6.55], [-5.6, 5.25, 7.79], [-1.21, 7.38, 8.09], [0.09, 9.24, 8.49], [-3.89, 5.11, 9.21], [2.63, 6.91, 9.79], [1.31, 8.65, 10.34], [-5.28, 4.57, 10.95], [-1.35, 6.33, 11.54], [-0.0, 8.09, 12.13], [-3.96, 4.01, 12.75], [-0.0, 11.61, 13.31], [1.35, 7.52, 13.9], [2.64, 9.28, 14.49], [-6.6, 5.17, 15.05], [-0.0, 6.94, 15.67], [3.92, 8.71, 16.25], [-0.0, 10.47, 16.84], [1.32, 6.39, 17.46], [2.64, 8.13, 18.02], [1.35, 9.89, 18.61], [-5.27, 5.81, 19.19], [-1.36, 7.52, 19.8], [-0.09, 9.34, 20.31], [-3.96, 5.27, 20.93], [2.65, 6.96, 21.63], [1.29, 8.77, 22.03], [-5.34, 4.66, 22.63], [-1.21, 6.36, 23.61], [0.26, 8.15, 23.98], [-3.8, 4.09, 24.1], [-2.74, 8.54, 7.16], [3.62, 3.98, 6.55], [4.95, 5.25, 7.79], [1.43, 1.53, 8.09], [2.72, 3.39, 8.49], [6.67, 5.11, 9.21], [-2.65, 6.91, 9.79], [-3.97, 8.65, 10.34], [5.28, 4.57, 10.95], [-6.63, 6.33, 11.54], [2.64, 2.23, 12.13], [-1.32, 9.86, 12.75], [2.64, 5.75, 13.31], [-3.92, 7.52, 13.9], [-2.64, 9.28, 14.49], [3.96, 5.17, 15.05], [-5.28, 6.94, 15.67], [-1.35, 8.71, 16.25], [2.64, 4.61, 16.84], [-3.96, 6.39, 17.46], [-2.64, 8.13, 18.02], [3.99, 4.04, 18.61], [5.28, 5.82, 19.2], [1.29, 1.66, 19.78], [2.56, 3.48, 20.32], [6.59, 5.29, 20.97], [-2.52, 6.9, 21.78], [-3.91, 8.72, 21.98], [5.18, 4.67, 22.62], [-6.45, 6.39, 23.54], [2.98, 2.3, 23.91], [-1.44, 9.73, 24.28], [-0.1, 2.68, 7.16], [-1.65, 3.98, 6.55], [-0.33, 5.25, 7.79], [4.07, 7.38, 8.09], [-2.55, 3.39, 8.49], [1.39, 5.11, 9.21], [-0.01, 1.06, 9.79], [-1.33, 2.8, 10.34], [-0.0, 4.57, 10.95], [3.92, 6.33, 11.54], [-2.64, 2.23, 12.13], [1.32, 4.01, 12.75], [-2.64, 5.75, 13.31], [-1.28, 1.66, 13.9], [-0.0, 3.42, 14.49], [-1.32, 5.17, 15.05], [5.28, 6.94, 15.67], [1.28, 2.85, 16.25], [-2.64, 4.61, 16.84], [6.6, 6.39, 17.46], [-0.0, 2.28, 18.02], [-1.28, 4.04, 18.61], [-0.01, 5.81, 19.19], [3.93, 7.53, 19.78], [-2.67, 3.47, 20.35], [1.26, 5.25, 20.95], [0.14, 1.09, 21.73], [-1.28, 2.86, 22.06], [-0.05, 4.63, 22.7], [3.9, 6.32, 23.43], [-2.54, 2.2, 23.85], [1.43, 3.99, 24.24], [-0.8, 8.41, 38.04], [-1.24, 6.13, 38.25], [-2.99, 8.73, 35.85], [-0.8, 8.41, 35.88], [-0.8, 8.41, 33.57], [-0.36, 10.69, 33.57], [-2.99, 8.73, 31.26], [-0.8, 8.41, 31.26], [-0.81, 8.41, 28.97], [-3.0, 8.73, 28.88], [-3.01, 8.73, 26.4], [-0.84, 8.37, 26.78], [0.96, 5.81, 38.04], [0.52, 3.53, 38.25], [-1.23, 6.13, 35.85], [0.96, 5.81, 35.88], [0.96, 5.81, 33.57], [1.4, 8.08, 33.57], [-1.24, 6.13, 31.26], [0.96, 5.81, 31.26], [0.96, 5.82, 28.98], [-1.24, 6.13, 28.89], [-1.24, 6.13, 26.64], [0.96, 5.83, 26.75], [2.72, 3.21, 38.04], [-5.63, 6.78, 38.25], [0.52, 3.53, 35.85], [2.72, 3.21, 35.88], [2.72, 3.21, 33.57], [3.16, 5.48, 33.57], [0.52, 3.53, 31.26], [2.72, 3.21, 31.26], [2.74, 3.2, 28.97], [0.53, 3.53, 28.92], [0.53, 3.53, 26.66], [2.73, 3.25, 26.81], [-6.07, 4.51, 38.04], [1.4, 8.08, 38.25], [-0.35, 10.68, 35.85], [-6.07, 4.51, 35.88], [-6.07, 4.51, 33.57], [-5.63, 6.78, 33.57], [-0.36, 10.69, 31.26], [-6.07, 4.51, 31.26], [-6.08, 4.51, 28.97], [-0.37, 10.67, 28.88], [-0.38, 10.66, 26.6], [-6.08, 4.51, 26.68], [3.6, 7.76, 38.04], [3.16, 5.48, 38.25], [1.4, 8.08, 35.85], [3.6, 7.76, 35.88], [3.6, 7.76, 33.57], [-3.87, 4.18, 33.57], [1.4, 8.08, 31.26], [3.6, 7.76, 31.26], [3.6, 7.76, 28.98], [1.39, 8.09, 28.92], [1.43, 8.09, 26.64], [3.59, 7.74, 26.71], [5.36, 5.16, 38.04], [-3.0, 8.73, 38.25], [3.16, 5.48, 35.85], [5.36, 5.16, 35.88], [5.36, 5.16, 33.57], [-2.12, 1.58, 33.57], [3.16, 5.48, 31.26], [5.36, 5.16, 31.26], [5.35, 5.15, 28.97], [3.16, 5.48, 28.87], [3.14, 5.48, 26.6], [5.33, 5.19, 26.74], [-3.43, 6.46, 38.04], [-3.88, 4.18, 38.25], [-5.63, 6.78, 35.85], [-3.44, 6.46, 35.88], [-3.43, 6.46, 33.57], [-2.99, 8.73, 33.57], [-5.63, 6.78, 31.26], [-3.43, 6.46, 31.26], [-3.44, 6.47, 28.96], [-5.63, 6.79, 28.86], [-5.63, 6.76, 26.54], [-3.41, 6.43, 26.71], [-1.68, 3.86, 38.04], [-2.12, 1.58, 38.25], [-3.87, 4.18, 35.85], [-1.68, 3.86, 35.88], [-1.68, 3.86, 33.57], [-1.24, 6.13, 33.57], [-3.87, 4.18, 31.26], [-1.68, 3.86, 31.26], [-1.67, 3.85, 28.98], [-3.87, 4.19, 28.93], [-3.87, 4.19, 26.65], [-1.65, 3.89, 26.7], [0.08, 1.26, 38.04], [-0.36, 10.68, 38.25], [-2.11, 1.58, 35.85], [0.08, 1.26, 35.88], [0.08, 1.26, 33.57], [0.52, 3.53, 33.57], [-2.12, 1.58, 31.26], [0.08, 1.26, 31.26], [0.09, 1.25, 28.97], [-2.11, 1.58, 28.92], [-2.1, 1.56, 26.66], [0.09, 1.24, 26.67]], "relaxed_positions_A": [[2.54, 8.54, 7.16], [0.99, 9.83, 6.55], [-5.6, 5.25, 7.79], [-1.21, 7.38, 8.09], [0.09, 9.24, 8.49], [-3.89, 5.11, 9.21], [2.63, 6.91, 9.79], [1.31, 8.65, 10.34], [-5.28, 4.57, 10.95], [-1.35, 6.33, 11.54], [0.0, 8.09, 12.13], [-3.96, 4.01, 12.75], [0.0, 11.61, 13.31], [1.35, 7.52, 13.9], [2.64, 9.28, 14.49], [-6.6, 5.17, 15.05], [0.0, 6.94, 15.67], [3.92, 8.71, 16.25], [0.0, 10.47, 16.84], [1.32, 6.39, 17.46], [2.64, 8.13, 18.02], [1.35, 9.89, 18.61], [-5.27, 5.81, 19.19], [-1.35, 7.52, 19.79], [-0.08, 9.34, 20.31], [-3.98, 5.27, 20.94], [2.64, 6.98, 21.63], [1.28, 8.79, 22.05], [-5.36, 4.69, 22.64], [-1.21, 6.37, 23.62], [0.25, 8.18, 23.99], [-3.8, 4.13, 24.11], [-2.74, 8.54, 7.16], [3.62, 3.98, 6.55], [4.95, 5.25, 7.79], [1.43, 1.53, 8.09], [2.72, 3.39, 8.49], [6.67, 5.11, 9.21], [-2.65, 6.91, 9.79], [-3.97, 8.65, 10.34], [5.28, 4.57, 10.95], [-6.63, 6.33, 11.54], [2.64, 2.23, 12.13], [-1.32, 9.86, 12.75], [2.64, 5.75, 13.31], [-3.92, 7.52, 13.9], [-2.64, 9.28, 14.49], [3.96, 5.17, 15.05], [-5.28, 6.94, 15.67], [-1.35, 8.71, 16.25], [2.64, 4.61, 16.84], [-3.96, 6.39, 17.46], [-2.64, 8.13, 18.02], [3.99, 4.04, 18.61], [5.28, 5.82, 19.2], [1.29, 1.66, 19.78], [2.57, 3.48, 20.32], [6.57, 5.29, 20.98], [-2.51, 6.91, 21.75], [-3.92, 8.73, 21.99], [5.17, 4.7, 22.64], [-6.47, 6.41, 23.57], [3.0, 2.29, 23.92], [-1.49, 9.72, 24.31], [-0.1, 2.68, 7.16], [-1.65, 3.98, 6.55], [-0.33, 5.25, 7.79], [4.07, 7.38, 8.09], [-2.55, 3.39, 8.49], [1.39, 5.11, 9.21], [-0.01, 1.06, 9.79], [-1.33, 2.8, 10.34], [-0.0, 4.57, 10.95], [3.92, 6.33, 11.54], [-2.64, 2.23, 12.13], [1.32, 4.01, 12.75], [-2.64, 5.75, 13.31], [-1.28, 1.66, 13.9], [0.0, 3.42, 14.49], [-1.32, 5.17, 15.05], [5.28, 6.94, 15.67], [1.28, 2.85, 16.25], [-2.64, 4.61, 16.84], [6.6, 6.39, 17.46], [0.0, 2.28, 18.02], [-1.28, 4.04, 18.61], [-0.01, 5.81, 19.2], [3.94, 7.54, 19.78], [-2.65, 3.47, 20.37], [1.26, 5.25, 20.97], [0.12, 1.11, 21.72], [-1.28, 2.88, 22.11], [-0.03, 4.65, 22.72], [3.9, 6.36, 23.45], [-2.53, 2.24, 23.92], [1.48, 4.02, 24.28], [-0.8, 8.4, 38.05], [-1.25, 6.12, 38.26], [-3.0, 8.72, 35.86], [-0.81, 8.39, 35.89], [-0.8, 8.39, 33.57], [-0.36, 10.67, 33.57], [-3.0, 8.72, 31.27], [-0.8, 8.39, 31.27], [-0.82, 8.39, 28.98], [-3.01, 8.71, 28.88], [-3.02, 8.71, 26.4], [-0.85, 8.34, 26.8], [0.95, 5.79, 38.05], [0.51, 3.52, 38.26], [-1.24, 6.12, 35.86], [0.95, 5.79, 35.89], [0.95, 5.79, 33.57], [1.39, 8.07, 33.57], [-1.24, 6.12, 31.27], [0.95, 5.79, 31.27], [0.96, 5.81, 28.99], [-1.24, 6.12, 28.88], [-1.24, 6.11, 26.62], [0.96, 5.82, 26.77], [2.71, 3.19, 38.05], [-5.64, 6.77, 38.26], [0.52, 3.52, 35.86], [2.71, 3.19, 35.89], [2.71, 3.19, 33.57], [3.15, 5.47, 33.57], [0.51, 3.52, 31.27], [2.71, 3.19, 31.27], [2.73, 3.19, 28.98], [0.52, 3.51, 28.91], [0.53, 3.51, 26.65], [2.73, 3.23, 26.82], [-6.08, 4.49, 38.05], [1.39, 8.07, 38.26], [-0.36, 10.67, 35.86], [-6.08, 4.49, 35.89], [-6.08, 4.49, 33.57], [-5.64, 6.77, 33.57], [-0.36, 10.67, 31.27], [-6.08, 4.49, 31.27], [-6.08, 4.49, 28.98], [-0.37, 10.66, 28.86], [-0.37, 10.65, 26.59], [-6.08, 4.49, 26.71], [3.59, 7.74, 38.05], [3.15, 5.47, 38.26], [1.4, 8.07, 35.86], [3.59, 7.74, 35.89], [3.59, 7.74, 33.57], [-3.88, 4.17, 33.57], [1.39, 8.07, 31.27], [3.59, 7.74, 31.27], [3.6, 7.73, 29.0], [1.39, 8.07, 28.92], [1.42, 8.09, 26.66], [3.58, 7.72, 26.73], [5.35, 5.14, 38.05], [-3.01, 8.72, 38.26], [3.15, 5.47, 35.86], [5.35, 5.14, 35.89], [5.35, 5.14, 33.57], [-2.12, 1.57, 33.57], [3.15, 5.47, 31.27], [5.35, 5.14, 31.27], [5.34, 5.12, 28.99], [3.15, 5.47, 28.85], [3.13, 5.47, 26.55], [5.31, 5.16, 26.75], [-3.44, 6.44, 38.05], [-3.88, 4.17, 38.26], [-5.64, 6.77, 35.86], [-3.44, 6.44, 35.89], [-3.44, 6.44, 33.57], [-3.0, 8.72, 33.57], [-5.64, 6.77, 31.27], [-3.44, 6.44, 31.27], [-3.44, 6.46, 28.98], [-5.63, 6.77, 28.85], [-5.62, 6.75, 26.55], [-3.41, 6.42, 26.73], [-1.68, 3.84, 38.05], [-2.13, 1.57, 38.26], [-3.88, 4.17, 35.86], [-1.68, 3.84, 35.89], [-1.68, 3.84, 33.57], [-1.24, 6.12, 33.57], [-3.88, 4.17, 31.27], [-1.68, 3.84, 31.27], [-1.68, 3.84, 28.99], [-3.88, 4.17, 28.91], [-3.86, 4.14, 26.64], [-1.64, 3.88, 26.74], [0.08, 1.24, 38.05], [-0.37, 10.67, 38.26], [-2.12, 1.57, 35.86], [0.07, 1.24, 35.89], [0.07, 1.24, 33.57], [0.51, 3.52, 33.57], [-2.12, 1.57, 31.27], [0.07, 1.24, 31.27], [0.08, 1.23, 28.99], [-2.11, 1.57, 28.92], [-2.1, 1.53, 26.68], [0.09, 1.23, 26.7]], "largest_force_eV_per_A": 0.063}, "run_times": ["structure search with the learned potential PET-MAD and D3 (204 atoms): 581 s on 16 vCPUs (AMD EPYC).", "r²SCAN+rVV10 potentials and edges of a bulk crystal in our DFT code (8 atoms): 6 s on 16 vCPUs (AMD EPYC).", "HSE06 band edges of a bulk crystal in our DFT code (8 atoms): 15 s on 16 vCPUs (AMD EPYC).", "r²SCAN+rVV10 relaxation of a slab in our DFT code, 5 runs (96 to 204 atoms): 52 to 546 s each on 16 vCPUs (AMD EPYC, Intel Xeon).", "r²SCAN+rVV10 single point of a slab in our DFT code, 2 runs (204 atoms): 251 to 291 s each on 60 vCPUs (Intel Xeon).", "r²SCAN+rVV10 single point of a slab in our DFT code, 3 runs (96 to 108 atoms): 175 to 211 s each on 16 vCPUs (Intel Xeon)."]}